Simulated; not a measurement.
{"property": "local vibrational modes of a defect", "host": "bixbyite Y₂O₃", "formula": "Y2O3", "defect": "Al on a site of Y paired with an interstitial O", "symbol": "Al_Y–O_i", "charge": "0", "space_group_of_the_host": "Ia-3", "series": ["Local modes of an interstitial O paired with another defect, in bixbyite Y₂O₃", "Local modes of Al_Y–O_i in bixbyite Y₂O₃, by charge", "Local modes of Al_Y–O_i(0) across hosts"], "method": "Every value is calculated by DFT, and not measured, in the plane-wave PAW program VASP 6.6.1, and is in the meta-GGA r²SCAN unless it's under another method's name. The cell has 80 sites, on the lattice of r²SCAN in our DFT code, with one mean-value k-point, a cutoff of 500 eV and the PAW files Al, O_GW_new and Y_sv. Each run began with a rough one in PBEsol. The form and spin that it starts from were the lowest at this charge in HSE06, in a search of many sites, shapes and spins in our DFT code, on an earlier build, in which this charge is stable for some Fermi levels. That leaves out states whose carrier spreads into the host's bands. Such a search misses a lower form in about 4% of cases. r²SCAN relaxed that start, and moved each light atom (O#1 and Al#2) by ±0.02 Å along three axes. The other force constants began as the perfect supercell's in r²SCAN, with guessed springs for new bonds. Those that a local mode needs were then calculated, by further moves along it, until at least 95% of it lay along calculated moves. That analysis is by our own code. To compare methods, the screened hybrid HSE06 and the GGAs PBEsol and RPBE were each set to relax the defect in that cell, and to move it there along the highest of those modes, up to three (only the highest of a degenerate set), allowing for a small change in their shape. All keep that one lattice. Each method's own would change its values. There is no dispersion term, spin–orbit coupling, temperature or zero-point expansion of the lattice.", "lab_check": "For modes of heavier atoms, r²SCAN passed a check against 45 measured lines in semiconductors, with none in an oxide. It found no mode for one. Its harmonic values of the rest were 2.0% off on average and 9% at worst, and its changes between defects in one host were 8% off, with the right sign in 269 of the 270 that were over 3%. HSE06 was about 2% off, and PBEsol and RPBE 3 to 4% too low. Over both H and heavier atoms, 45 isotope shifts were 4.6% off. Most of the measured lines were read in abstracts, reviews and tables, and no mode in a gap of the host's bands was among them.", "known_error": "In 95 defects in oxides, nitrides and other crystals with wide gaps, a cell of about twice this size changed local modes by 0.5% on average and 2.6% at most, but for one that relaxed otherwise. A 2×2×2 k-mesh changed those of about 120 defects by 0.2% on average and 3% at most. Harder PAW files at 950 eV changed 115 defects' modes by 0.5% on average and 7% at most. Moving every atom changed three defects' by at most 0.2%. A mode near a band's edge can count as local in one cell and not in another, and one can be missed if it's weakly localised, above all in a gap, or if it lies mostly on a displaced neighbour. Under 1,000 cm⁻¹ HSE06's values, which come from its forces, are now and then rough. ", "definitions": "A local mode here lies outside the perfect crystal's phonon bands (over 1% above their top, or in a gap and 2.5% clear of them), and has at least 30% of its kinetic energy on the light atoms and their neighbours. The defect's other atoms may have modes of their own, which are given apart, and only where they were calculated and lie over 2% above the bands. The point group is that of the atoms within about 3 Å of the defect, to 0.05 Å. Modes that it makes degenerate are given as one, at their mean, since the cell's shape and its k-points can split them, and can lower the point group too. Wavenumbers are harmonic unless they're called anharmonic, and are for each element's commonest isotope. Whether a mode shows in infrared absorption or Raman scattering isn't calculated. A light atom's force constants and own wavenumbers are with every other atom held, along its three principal axes, and aren't lines of a spectrum. Its quartiles are those of the wavenumbers among which its kinetic energy along that axis is shared once all atoms move. Inside the host's bands these are rough, since they rest mostly on the perfect crystal's force constants, and are no sharp lines. A small v is a vacancy.", "structure_in_r²SCAN": {"shape": "One O lies between the sites, with 1 O at 1.49 Å, 1 Al at 1.93 Å and 2 Y at 2.46 to 2.61 Å. One Al lies 0.36 Å from a 6-fold site of Y, with 5 O at 1.84 to 2.06 Å. Those two atoms are 1.93 Å apart.", "point_group": "C1", "atoms_Å": {"O#1": "0.000 0.000 0.000", "Al#2": "-0.294 -1.669 0.926", "O#3": "0.992 0.100 -1.103", "O#4": "-1.604 -2.441 -0.102", "O#5": "0.537 -2.622 2.321", "O#6": "-1.468 -0.577 1.991", "O#7": "1.069 -2.647 -0.267", "Y#8": "-0.464 1.655 -1.757", "Y#9": "2.223 1.232 0.582"}, "largest_force_left_eV/Å": 0.009}, "electrons_in_r²SCAN": {"net_spin_μB": 0, "least_gap_within_one_spin_at_the_k_point_eV": 4.46, "energies_of_other_net_spins_above_it_unrelaxed_eV": {"2 μB": 3.77}}, "top_of_the_host's_phonon_bands_in_r²SCAN": "619 cm⁻¹, from the force constants of a perfect cell of 160 sites. Those lack the long-range field of the longest longitudinal optical waves, which may lie higher, or in a gap. Without that field a gap among the optical bands can also close, and a mode in it then isn't listed.", "local_modes": [{"r²SCAN_wavenumber_cm⁻¹": 873, "degeneracy": 1, "lies": "41% above the host's phonon bands", "motion": "It mainly stretches O#3–O#1.", "shares_of_its_kinetic_energy": {"O#3": 0.54, "O#1": 0.45}, "moves_for_a_longest_of_1": {"O#1": "-0.59 -0.13 0.68", "Al#2": "-0.01 0.06 -0.01", "O#3": "0.73 -0.15 -0.67"}, "changes_of_bonds_with_those_moves": {"O#1–O#3": 1.88, "O#1–Al#2": -0.59, "O#1–Y#8": 0.48, "O#1–Y#9": 0.41}, "direction_of_O#1's_move": "9° from a ⟨110⟩ direction", "isotopes_in_r²SCAN": [{"change": "¹⁸O in place of ¹⁶O at O#1", "wavenumber_cm⁻¹": 851, "shift_cm⁻¹": -21.7}, {"change": "¹⁸O in place of ¹⁶O at O#3", "wavenumber_cm⁻¹": 846, "shift_cm⁻¹": -26.4}], "by_method_cm⁻¹": {"r²SCAN": 873, "HSE06": 974, "PBEsol": 863, "RPBE": 828}, "methods'_range_as_%_of_their_mean": 16.5}, {"r²SCAN_wavenumber_cm⁻¹": 648, "degeneracy": 1, "lies": "5% above the host's phonon bands, but so near them that the longest longitudinal optical waves, which the cell lacks, may reach it", "motion": "It mainly stretches O#4–Al#2.", "shares_of_its_kinetic_energy": {"O#4": 0.49, "Al#2": 0.17}, "moves_for_a_longest_of_1": {"O#1": "-0.01 0.09 -0.03", "Al#2": "0.34 0.13 0.27", "O#4": "-0.76 -0.47 -0.45", "O#5": "-0.07 -0.05 -0.03", "O#6": "-0.14 0.05 0.05", "O#7": "0.05 -0.07 -0.16"}, "changes_of_bonds_with_those_moves": {"Al#2–O#4": 1.44, "Al#2–O#5": -0.31, "Al#2–O#6": 0.12, "Al#2–O#7": 0.16}, "isotopes_in_r²SCAN": [{"change": "¹⁸O in place of ¹⁶O at O#4", "wavenumber_cm⁻¹": 634, "shift_cm⁻¹": -14.4}], "by_method_cm⁻¹": {"r²SCAN": 648, "HSE06": 647, "PBEsol": 618, "RPBE": 635}, "methods'_range_as_%_of_their_mean": 4.8}], "light_atoms_in_r²SCAN": [{"atom": "O#1", "neighbours_Å": {"O#3": 1.487, "Al#2": 1.931, "Y#8": 2.458, "Y#9": 2.608}, "principal_axes": [{"axis": "-0.60 -0.24 0.77", "force_constant_eV/Å²": 23.9, "own_wavenumber_cm⁻¹": 637, "quartiles_cm⁻¹": [240, 580, 870]}, {"axis": "-0.36 0.93 0.02", "force_constant_eV/Å²": 10.9, "own_wavenumber_cm⁻¹": 431, "quartiles_cm⁻¹": [320, 440, 510]}, {"axis": "-0.72 -0.27 -0.64", "force_constant_eV/Å²": 3.57, "own_wavenumber_cm⁻¹": 246, "quartiles_cm⁻¹": [180, 210, 280]}]}, {"atom": "Al#2", "neighbours_Å": {"O#4": 1.836, "O#5": 1.882, "O#6": 1.925, "O#1": 1.931, "O#7": 2.059}, "principal_axes": [{"axis": "0.63 -0.08 0.77", "force_constant_eV/Å²": 19.6, "own_wavenumber_cm⁻¹": 445, "quartiles_cm⁻¹": [260, 460, 520]}, {"axis": "0.32 0.93 -0.16", "force_constant_eV/Å²": 17.4, "own_wavenumber_cm⁻¹": 419, "quartiles_cm⁻¹": [290, 410, 480]}, {"axis": "0.71 -0.35 -0.61", "force_constant_eV/Å²": 11.0, "own_wavenumber_cm⁻¹": 332, "quartiles_cm⁻¹": [220, 310, 390]}]}], "bonds_by_method_Å": {"O#1–O#3": {"r²SCAN": 1.487, "HSE06": 1.451, "PBEsol": 1.479, "RPBE": 1.502}, "mean from Al#2 to O#4 and O#5": {"r²SCAN": 1.859, "HSE06": 1.856, "PBEsol": 1.873, "RPBE": 1.868}}, "host_crystal": {"primitive_cell_Å": ["5.3045 5.3045 5.3045", "5.3045 -5.3045 -5.3045", "-5.3045 5.3045 -5.3045"], "supercell_matrices": {"80 sites": [[1, 0, 1], [0, 1, 1], [-1, -1, 0]]}}, "run_times": ["r²SCAN relaxation, force constants and local modes, in VASP, in the small cell (81 atoms): 3,933 s on 16 vCPUs (Intel Xeon).", "HSE06 relaxation and displacements, in VASP, in the small cell (81 atoms): 6,514 s on 32 vCPUs (Intel Xeon).", "PBEsol relaxation and displacements, in VASP, in the small cell (81 atoms): 665 s on 16 vCPUs (AMD EPYC).", "RPBE relaxation and displacements, in VASP, in the small cell (81 atoms): 780 s on 16 vCPUs (AMD EPYC).", "r²SCAN single point at another spin, in VASP, in the small cell (81 atoms): 217 s on 16 vCPUs (Intel Xeon)."]}